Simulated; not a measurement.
{"series": "Adsorption of Br on α-Al₂O₃(0001)", "what_changes": "how the surface is ended", "about": "These values are gathered from the members' own records, and the series may have further members that aren't given here. A pair of members is compared in the methods that have both. The methods disagree on it if two put it in opposite orders, each by more than any stated margin, and it's otherwise too close to tell if one is within that margin. Signs are counted likewise. A percentage is null where the mean size is within the margin. Agreement between methods doesn't show that they're right.", "quantities": [{"quantity": "adsorption energy, in eV", "methods_and_checks": ["Plane-wave PAW DFT, with one adsorbate in a periodic slab's cell. A learned potential proposed the poses, r²SCAN+rVV10 relaxed the best, and the other functionals took its lowest structure, which they relaxed again on metals and left as it was elsewhere, so another form may be lower in them. Each value is for the lowest structure found in which the adsorbate stays whole, counted from the clean slab and the free adsorbate, and is negative for binding. A member that reacted in every start, or in effect in its lowest structure, is missing. Reactions weren't searched for and no barrier was calculated, so a member with no remark on a lower product may be only metastable too. Members can also differ in their cell, as each one's coverage shows, and unlike surfaces in their slab's thickness and in how fully they're ended."], "members": [{"member": "bare α-Al₂O₃(0001)", "note": "0.7 per nm²; Br bonded to the surface's Al at 2.31 Å; its class is unchecked against measurements", "r²SCAN+rVV10": -1.41, "rev-vdW-DF2": -1.48, "RPBE-D3": -1.44, "HSE06-D3": -1.04, "ωB97M-V": -0.53}, {"member": "fluorinated α-Al₂O₃(0001), with 15.3 bridging F per nm²", "note": "0.7 per nm²; no bond to the surface; its class is unchecked against measurements", "r²SCAN+rVV10": -0.16, "rev-vdW-DF2": -0.14, "RPBE-D3": -0.15, "HSE06-D3": -0.19, "ωB97M-V": -0.11}, {"member": "hydroxylated α-Al₂O₃(0001), with 15.3 bridging OH per nm²", "note": "0.7 per nm²; Br partly bonded to the surface's O at 2.47 Å, hydrogen-bonded; its class is unchecked against measurements", "r²SCAN+rVV10": -0.99, "rev-vdW-DF2": -1.02, "RPBE-D3": -0.97, "HSE06-D3": -0.88, "ωB97M-V": -0.65}], "agreement": {"margin": 0.05, "all methods": {"on_each_member's_sign": {"agree": 3, "disagree": 0}, "on_each_pair's_order": {"agree": 2, "disagree": 1}}, "rev-vdW-DF2 against r²SCAN+rVV10": {"on_each_member's_sign": {"agree": 3, "disagree": 0}, "on_each_pair's_order": {"agree": 3, "disagree": 0}, "mean_difference": -0.0267, "mean_absolute_difference_as_percent_of_the_mean_size": 4.7, "mean_absolute_difference_in_changes_between_members_as_percent_of_their_mean_size": 7.2}, "RPBE-D3 against r²SCAN+rVV10": {"on_each_member's_sign": {"agree": 3, "disagree": 0}, "on_each_pair's_order": {"agree": 3, "disagree": 0}, "mean_difference": 0.0, "mean_absolute_difference_as_percent_of_the_mean_size": 2.3, "mean_absolute_difference_in_changes_between_members_as_percent_of_their_mean_size": 4.0}, "HSE06-D3 against r²SCAN+rVV10": {"on_each_member's_sign": {"agree": 3, "disagree": 0}, "on_each_pair's_order": {"agree": 3, "disagree": 0}, "mean_difference": 0.15, "mean_absolute_difference_as_percent_of_the_mean_size": 19.9, "mean_absolute_difference_in_changes_between_members_as_percent_of_their_mean_size": 32.0}, "ωB97M-V against r²SCAN+rVV10": {"on_each_member's_sign": {"agree": 3, "disagree": 0}, "on_each_pair's_order": {"agree": 2, "disagree": 1}, "mean_difference": 0.423, "mean_absolute_difference_as_percent_of_the_mean_size": 49.6, "mean_absolute_difference_in_changes_between_members_as_percent_of_their_mean_size": 66.4}}}]}